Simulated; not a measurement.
{"material": "I4/mmm Ba₂HfS₄(001) on P-42₁m BaTe₃(001)", "family": "junctions of semiconductors and insulators", "design": {"substrate": "BaTe3", "film": "Ba2HfS4", "fit": 1}, "method": "One abrupt interface between two stoichiometric slabs in vacuum, at 0 K, with the film strained to the substrate. Indices are on the axes of each space group's standard setting. Each crystal was relaxed beforehand in r²SCAN+rVV10 in VASP. The learned potential PET-MAD ranked its faces and endings, and with D3 chose the arrangement, and but for magnetic metals and some other magnets set the film's thinning and inner displacements and each slab's far face, which DFT holds as they are. r²SCAN+rVV10 in our DFT code (PAW, 480 eV, dipole correction) relaxed up to 6 Å on each side of the interface, and the same atoms of each slab alone, for up to three pairs of endings. The values are those of the pair with the highest work of separation less the cost of its two cuts, which is the potential's less what the bare slabs gain in DFT. Band edges are those of the unstrained bulk crystals in HSE06, plus any spin–orbit shift from r²SCAN in VASP, lined up by the atoms' potentials in each slab's middle, and followed to the interface along any field there.", "check_against_measurements": {"summary": "The valence offsets were compared with published measurements on 103 pairs, whatever face was measured, and the conduction offsets on 40, many of them derived from measured gaps. They were 0.91 and 0.93 eV off (root mean square). Half of the valence offsets were within 0.38 eV, but 19 missed by over 1 eV, and the worst by 3.9 eV. Sorted afterwards, those with a face that is said to be made neutral by a partly filled plane, or with a warning of a field, did no better than predicting no change, and those with a gap of over 6 eV were about 1.2 eV off. The work and the dipole are unchecked. About a fifth of the library was added after this comparison: most of its magnets, ordered alloys and semimetals, every crystal of over 24 atoms, and those with Pr, Nd or a noble gas.", "properties": {"valence offset": {"bar": "missed, with a mean error in a change of 0.92 eV, against a bar of 0.35 and 1.76 for predicting no change", "least_change_taken_as_resolved": "0.95 eV"}, "conduction offset": {"bar": "missed, with a mean error in a change of 0.70 eV, against a bar of 0.35 and 1.42 for predicting no change", "least_change_taken_as_resolved": "0.95 eV"}}}, "known_limit": "Our DFT code often warns that a k-mesh, which is shifted off Γ, lacks the crystal's symmetry. For 107 bulk crystals with that warning, the HSE06 gaps were within 0.1 eV of VASP's. Its effect on the slabs is untested.", "warnings": ["Nothing tests how far the two crystals would react in time, or whether this interface could be grown. Other faces, endings or oxygen contents can give very different values."], "caution": "Some of these results are doubtful; see the notes after them.", "substrate": {"formula": "BaTe3", "space_group": "P-42_1m", "lattice_lengths_A": [7.971, 7.971, 4.426], "face": "(001)", "cells_in_the_ending": 1, "outer_planes_before_relaxing": "Te₂, Te at 1.7 Å, Ba₂ at 2.2 Å, Te at 2.7 Å (the cut goes through a plane of Te₄, and leaves it partly filled, with Te₂)", "on_the_relaxed_bare_face": "each element's outermost atom lies at a depth of 0.0 Å for Te and 2.0 Å for Ba", "hse06_gap_eV": 1.38, "r2scan_rvv10_gap_without_spin_orbit_coupling_eV": 1.07, "spin_orbit_coupling_included": true, "bare_ionisation_energy_eV": 6.11, "bare_electron_affinity_eV": 4.73}, "film": {"formula": "Ba2HfS4", "space_group": "I4/mmm", "lattice_lengths_A": [4.922, 4.922, 15.737], "face": "(001)", "cells_in_the_ending": 1, "outer_planes_before_relaxing": "S, Ba at 0.3 Å, HfS₂ at 2.6 Å", "on_the_relaxed_bare_face": "each element's outermost atom lies at a depth of 0.0 Å for S, 0.4 Å for Ba and 2.5 Å for Hf", "note": "The lattice lengths are the unstrained crystal's, and the bare levels the strained film's.", "hse06_gap_eV": 1.62, "r2scan_rvv10_gap_without_spin_orbit_coupling_eV": 1.15, "spin_orbit_coupling_included": true, "bare_ionisation_energy_eV": 4.99, "bare_electron_affinity_eV": 3.37}, "fit": "5 cells of Ba₂HfS₄(001) on 2 of BaTe₃(001), with [120] along [110], in 127.1 Å² and 185 atoms; the film is strained by +2.4% and +2.4% in the plane and −1.1% along its normal", "values": {"valence_offset_eV": -0.13, "conduction_offset_eV": 0.12, "work_of_separation_J_per_m2": 0.36, "shortest_distance_across_A": 2.61, "interface_dipole_eV": -1.24, "alignment": "between types I and II, as the two conduction edges are nearly level"}, "standard_errors": {}, "definitions": {"valence_offset_eV": "The film's valence edge less the substrate's.", "conduction_offset_eV": "The film's conduction edge less the substrate's.", "work_of_separation_J_per_m2": "The energy to part the interface into two relaxed slabs, with the film still strained.", "shortest_distance_across_A": "The shortest distance between an atom of the substrate and one of the film.", "interface_dipole_eV": "How far joining raises the film's levels against the substrate's, from where a common vacuum level puts them."}, "search": ["the learned potential PET-MAD, with D3's dispersion, relaxed 32 placings, and has a work of separation of 0.38 J/m² for this one", "BaTe₃ ends, before relaxing and in one cell of its face, in Te₂, Te at 1.7 Å, Ba₂ at 2.2 Å, Te at 2.7 Å (the cut goes through a plane of Te₄, and leaves it partly filled, with Te₂)", "Ba₂HfS₄ ends, before relaxing and in one cell of its face, in S, Ba at 0.3 Å, HfS₂ at 2.6 Å"], "other_endings": [], "bonding": "shortest distance across 2.61 Å (S–Te, the film's atom first); contacts within 1.17 times their covalent radii and 0.7 Å of both atoms' shortest: S–Te 0.8 per nm² at 2.61 Å, Ba–Te 3.1 per nm² at 3.46–3.75 Å", "structure": {"cell_A": [[7.971, 7.971, 0.0], [-7.971, 7.971, 0.0], [0.0, 0.0, 60.48]], "symbols": "Te Te Te Ba Ba Te Te Te Te Te Te Ba Ba Te Te Te Te Te Te Ba Ba Te Te Te Te Te Te Ba Ba Te Te Te Te Te Te Ba Ba Te Te Te Te Te Te Ba Ba Te Te Te Te Te Te Ba Ba Te Te Te Te Te Te Ba Ba Te Te Te Te Te Te Ba Ba Te Te Te Te Te Te Ba Ba Te Te Te S Ba Hf S S Ba S S Ba Hf S S Ba S S Ba Hf S S Ba S S Ba Hf S S Ba S S Ba Hf S S Ba S S Ba Hf S S Ba S S Ba Hf S S Ba S S Ba Hf S S Ba S S Ba Hf S S Ba S S Ba Hf S S Ba S S Ba Hf S S Ba S S Ba Hf S S Ba S S Ba Hf S S Ba S S Ba Hf S S Ba S S Ba Hf S S Ba S", "substrate_atoms": 80, "positions_from_the_learned_potential_A": [[1.58, 5.58, 7.8], [-1.6, 10.37, 7.8], [-0.01, 3.99, 9.45], [-0.0, 0.02, 9.88], [3.98, 4.0, 9.89], [-3.98, 7.98, 10.66], [-5.66, 9.65, 12.15], [5.65, 6.31, 12.15], [1.64, 5.63, 12.19], [-1.65, 10.32, 12.19], [-0.0, 3.99, 13.82], [0.0, 0.0, 14.35], [3.99, 3.99, 14.35], [-3.99, 7.97, 14.89], [-5.59, 9.57, 16.55], [5.59, 6.37, 16.55], [1.6, 5.59, 16.58], [-1.6, 10.36, 16.58], [-0.0, 3.99, 18.24], [0.0, 0.0, 18.78], [3.99, 3.99, 18.78], [-3.99, 7.97, 19.32], [-5.59, 9.57, 20.98], [5.59, 6.37, 20.98], [1.6, 5.59, 21.01], [-1.6, 10.36, 21.01], [-0.0, 3.99, 22.67], [0.0, 0.0, 23.21], [3.99, 3.99, 23.21], [-3.99, 7.97, 23.74], [-5.59, 9.68, 25.36], [5.66, 6.36, 25.41], [1.6, 5.67, 25.62], [-1.68, 10.31, 25.42], [-0.05, 3.92, 27.03], [-7.72, 8.11, 27.69], [4.05, 4.12, 27.67], [-4.0, 8.25, 28.12], [-5.6, 9.78, 30.09], [5.96, 6.43, 29.97], [1.58, 13.55, 7.8], [-1.6, 2.4, 7.8], [-0.01, 11.96, 9.45], [-0.0, 7.99, 9.88], [-4.0, 4.0, 9.89], [3.99, 7.98, 10.66], [2.31, 9.65, 12.15], [-2.32, 6.31, 12.15], [1.64, 13.6, 12.19], [-1.65, 2.35, 12.19], [-0.0, 11.96, 13.82], [-0.0, 7.97, 14.35], [3.99, 11.96, 14.35], [3.99, 7.97, 14.89], [2.38, 9.57, 16.55], [-2.38, 6.37, 16.55], [1.6, 13.56, 16.58], [-1.6, 2.38, 16.58], [-0.0, 11.96, 18.24], [-0.0, 7.97, 18.78], [3.99, 11.96, 18.78], [3.99, 7.97, 19.32], [2.38, 9.57, 20.98], [-2.38, 6.37, 20.98], [1.6, 13.56, 21.01], [-1.6, 2.38, 21.01], [-0.0, 11.96, 22.67], [-0.0, 7.97, 23.21], [3.99, 11.96, 23.21], [3.99, 7.97, 23.74], [2.28, 9.54, 25.32], [-2.4, 6.26, 25.31], [1.67, 13.62, 25.52], [-1.66, 2.27, 25.42], [-0.07, 11.98, 26.97], [-0.48, 7.89, 27.75], [3.92, 11.64, 27.6], [4.18, 7.8, 28.14], [2.19, 9.33, 29.44], [-3.0, 6.17, 29.74], [2.74, 7.17, 52.68], [1.15, 10.37, 52.23], [2.74, 7.18, 50.19], [3.54, 9.57, 50.15], [0.35, 7.98, 50.15], [1.14, 10.37, 47.96], [2.74, 7.18, 47.62], [1.15, 10.37, 44.9], [2.74, 7.18, 44.55], [1.14, 10.37, 42.37], [0.35, 7.98, 42.37], [3.54, 9.57, 42.37], [-0.45, 13.56, 40.18], [1.15, 10.37, 39.84], [2.74, 7.18, 37.12], [1.15, 10.37, 36.77], [-0.45, 13.57, 34.57], [-1.31, 11.22, 34.71], [1.95, 12.76, 34.67], [1.12, 10.36, 32.55], [-0.2, 13.29, 32.05], [-0.45, 13.55, 52.68], [5.93, 8.78, 52.23], [-0.45, 13.56, 50.19], [-7.62, 7.98, 50.15], [5.13, 6.38, 50.15], [5.93, 8.77, 47.96], [-0.45, 13.56, 47.62], [5.93, 8.78, 44.9], [-0.45, 13.56, 44.55], [5.93, 8.78, 42.37], [5.13, 6.38, 42.37], [-7.62, 7.98, 42.37], [-3.64, 3.99, 40.18], [5.93, 8.77, 39.84], [-0.45, 13.56, 37.12], [5.93, 8.78, 36.77], [-3.63, 4.0, 34.58], [3.52, 9.55, 34.59], [-1.25, 3.22, 34.72], [5.84, 9.01, 32.44], [-3.6, 3.87, 32.1], [1.14, 2.39, 52.68], [-0.44, 5.59, 52.23], [1.14, 2.4, 50.19], [1.95, 4.79, 50.15], [-1.24, 3.2, 50.15], [-0.45, 5.58, 47.96], [1.15, 2.4, 47.62], [-0.45, 5.59, 44.9], [1.15, 2.4, 44.55], [-0.45, 5.59, 42.37], [-1.24, 3.2, 42.37], [1.94, 4.79, 42.37], [-2.04, 8.77, 40.18], [-0.45, 5.59, 39.84], [1.15, 2.4, 37.12], [-0.45, 5.59, 36.77], [-2.04, 8.82, 34.52], [-2.86, 6.41, 34.53], [0.34, 7.98, 34.71], [-0.46, 5.73, 32.48], [-1.74, 8.98, 32.09], [-2.04, 8.77, 52.68], [-3.63, 11.97, 52.23], [-2.04, 8.77, 50.19], [-1.24, 11.16, 50.15], [-4.43, 9.57, 50.15], [-3.64, 11.96, 47.96], [-2.04, 8.77, 47.62], [-3.64, 11.96, 44.9], [-2.04, 8.78, 44.55], [-3.64, 11.96, 42.37], [-4.43, 9.57, 42.37], [-1.25, 11.16, 42.37], [2.74, 7.18, 40.18], [-3.64, 11.96, 39.84], [-2.04, 8.78, 37.12], [-3.64, 11.96, 36.77], [2.71, 7.16, 34.55], [2.0, 4.74, 34.75], [5.18, 6.45, 34.46], [-3.61, 12.04, 32.45], [2.54, 6.86, 32.13], [-3.64, 3.99, 52.68], [-5.23, 7.18, 52.23], [-3.64, 3.99, 50.19], [-2.84, 6.38, 50.15], [1.94, 12.76, 50.15], [-5.23, 7.18, 47.96], [-3.64, 3.99, 47.62], [-5.23, 7.18, 44.9], [-3.64, 3.99, 44.55], [-5.23, 7.18, 42.37], [1.94, 12.76, 42.37], [-2.84, 6.38, 42.37], [1.14, 2.4, 40.18], [-5.23, 7.18, 39.84], [-3.64, 3.99, 37.12], [-5.23, 7.18, 36.77], [1.13, 2.43, 34.59], [-7.62, 7.99, 34.46], [-4.49, 9.53, 34.35], [-5.21, 6.93, 32.38], [0.7, 2.77, 32.07]], "relaxed_positions_A": [[1.58, 5.58, 7.8], [-1.6, 10.37, 7.8], [-0.01, 3.99, 9.45], [-0.0, 0.02, 9.88], [3.98, 4.0, 9.89], [-3.98, 7.98, 10.66], [-5.66, 9.65, 12.15], [5.65, 6.31, 12.15], [1.64, 5.63, 12.19], [-1.65, 10.32, 12.19], [0.0, 3.99, 13.82], [0.0, 0.0, 14.35], [3.99, 3.99, 14.35], [-3.99, 7.97, 14.89], [-5.59, 9.57, 16.55], [5.59, 6.37, 16.55], [1.6, 5.59, 16.58], [-1.6, 10.36, 16.58], [0.0, 3.99, 18.24], [0.0, 0.0, 18.78], [3.99, 3.99, 18.78], [-3.99, 7.97, 19.32], [-5.59, 9.57, 20.98], [5.59, 6.37, 20.98], [1.6, 5.59, 21.01], [-1.6, 10.36, 21.01], [0.0, 3.99, 22.67], [0.0, 0.0, 23.21], [3.99, 3.99, 23.21], [-3.99, 7.97, 23.74], [-5.56, 9.67, 25.36], [5.64, 6.38, 25.41], [1.62, 5.66, 25.65], [-1.64, 10.34, 25.47], [-0.02, 3.93, 27.08], [-7.7, 8.12, 27.8], [4.08, 4.11, 27.76], [-4.01, 8.27, 28.11], [-5.73, 9.85, 30.24], [5.98, 6.41, 30.03], [1.58, 13.55, 7.8], [-1.6, 2.4, 7.8], [-0.01, 11.96, 9.45], [-0.0, 7.99, 9.88], [-4.0, 4.0, 9.89], [3.99, 7.98, 10.66], [2.31, 9.65, 12.15], [-2.32, 6.31, 12.15], [1.64, 13.6, 12.19], [-1.65, 2.35, 12.19], [0.0, 11.96, 13.82], [0.0, 7.97, 14.35], [3.99, 11.96, 14.35], [3.99, 7.97, 14.89], [2.38, 9.57, 16.55], [-2.38, 6.37, 16.55], [1.6, 13.56, 16.58], [-1.6, 2.38, 16.58], [0.0, 11.96, 18.24], [0.0, 7.97, 18.78], [3.99, 11.96, 18.78], [3.99, 7.97, 19.32], [2.38, 9.57, 20.98], [-2.38, 6.37, 20.98], [1.6, 13.56, 21.01], [-1.6, 2.38, 21.01], [0.0, 11.96, 22.67], [0.0, 7.97, 23.21], [3.99, 11.96, 23.21], [3.99, 7.97, 23.74], [2.31, 9.53, 25.32], [-2.4, 6.27, 25.29], [1.66, 13.63, 25.55], [-1.62, 2.31, 25.49], [-0.04, 11.99, 27.02], [-0.52, 7.83, 27.77], [3.9, 11.69, 27.64], [4.15, 7.82, 28.17], [2.14, 9.36, 29.38], [-3.0, 6.21, 29.75], [2.72, 7.17, 52.71], [1.13, 10.37, 52.26], [2.72, 7.18, 50.22], [3.52, 9.57, 50.18], [0.33, 7.98, 50.18], [1.13, 10.37, 48.0], [2.72, 7.18, 47.65], [1.13, 10.37, 44.93], [2.72, 7.18, 44.59], [1.13, 10.37, 42.4], [0.33, 7.98, 42.4], [3.52, 9.57, 42.4], [-0.47, 13.55, 40.22], [1.13, 10.37, 39.87], [2.72, 7.18, 37.15], [1.13, 10.37, 36.81], [-0.46, 13.57, 34.63], [-1.32, 11.22, 34.73], [1.93, 12.76, 34.68], [1.13, 10.32, 32.55], [-0.2, 13.26, 32.05], [-0.47, 13.55, 52.71], [5.91, 8.78, 52.26], [-0.47, 13.55, 50.22], [-7.64, 7.97, 50.18], [5.12, 6.38, 50.18], [5.91, 8.77, 48.0], [-0.46, 13.56, 47.65], [5.91, 8.77, 44.93], [-0.47, 13.56, 44.59], [5.91, 8.77, 42.4], [5.11, 6.38, 42.4], [-7.64, 7.97, 42.4], [-3.65, 3.99, 40.22], [5.91, 8.77, 39.87], [-0.46, 13.56, 37.15], [5.91, 8.77, 36.81], [-3.65, 4.0, 34.62], [3.51, 9.56, 34.65], [-1.26, 3.23, 34.69], [5.75, 8.99, 32.46], [-3.67, 3.86, 32.13], [1.13, 2.39, 52.71], [-0.46, 5.59, 52.26], [1.13, 2.4, 50.22], [1.93, 4.79, 50.18], [-1.26, 3.19, 50.18], [-0.47, 5.58, 48.0], [1.13, 2.4, 47.65], [-0.46, 5.58, 44.93], [1.13, 2.4, 44.59], [-0.47, 5.59, 42.4], [-1.26, 3.19, 42.4], [1.92, 4.79, 42.4], [-2.06, 8.77, 40.22], [-0.46, 5.58, 39.87], [1.13, 2.4, 37.15], [-0.47, 5.59, 36.81], [-2.05, 8.82, 34.55], [-2.87, 6.41, 34.56], [0.32, 7.97, 34.74], [-0.47, 5.77, 32.48], [-1.76, 8.98, 32.12], [-2.06, 8.77, 52.71], [-3.65, 11.96, 52.26], [-2.06, 8.77, 50.22], [-1.26, 11.16, 50.18], [-4.45, 9.57, 50.18], [-3.65, 11.96, 48.0], [-2.06, 8.77, 47.65], [-3.65, 11.96, 44.93], [-2.06, 8.77, 44.59], [-3.66, 11.96, 42.4], [-4.45, 9.57, 42.4], [-1.26, 11.16, 42.4], [2.72, 7.18, 40.22], [-3.65, 11.96, 39.87], [-2.06, 8.77, 37.15], [-3.65, 11.96, 36.81], [2.7, 7.16, 34.59], [1.98, 4.74, 34.7], [5.16, 6.44, 34.5], [-3.55, 12.03, 32.47], [2.55, 6.96, 32.16], [-3.65, 3.98, 52.71], [-5.24, 7.18, 52.26], [-3.66, 3.99, 50.22], [-2.85, 6.38, 50.18], [1.93, 12.76, 50.18], [-5.25, 7.18, 48.0], [-3.65, 3.99, 47.65], [-5.25, 7.18, 44.93], [-3.65, 3.99, 44.59], [-5.25, 7.18, 42.4], [1.93, 12.76, 42.4], [-2.86, 6.38, 42.4], [1.13, 2.39, 40.22], [-5.25, 7.18, 39.87], [-3.65, 3.99, 37.15], [-5.25, 7.18, 36.81], [1.12, 2.42, 34.66], [-7.64, 7.99, 34.48], [-4.51, 9.54, 34.38], [-5.21, 6.92, 32.4], [0.58, 2.76, 32.06]], "largest_force_eV_per_A": 0.067}, "notes_on_the_results": {"warnings": ["BaTe₃'s bare levels, and so the dipole, are those of its partly filled plane, and may be far from a real surface's. So may the line-up, where the crystals hardly bond.", "In the slab of Ba₂HfS₄, the elements' potentials have shifted from the bulk's by amounts that differ by 0.29 eV, and their mean places its edges."]}, "run_times": ["structure search with the learned potential PET-MAD and D3 (185 atoms): 238 s on 16 vCPUs (AMD EPYC).", "r²SCAN+rVV10 potentials and edges of a bulk crystal in our DFT code, 2 runs (7 to 8 atoms): 6 to 10 s each on 16 vCPUs (AMD EPYC).", "HSE06 band edges of a bulk crystal in our DFT code, 2 runs (7 to 8 atoms): 9 to 32 s each on 16 vCPUs (AMD EPYC, Intel Xeon).", "r²SCAN+rVV10 relaxation of a slab in our DFT code, 3 runs (80 to 185 atoms): 127 to 2,915 s each on 16 vCPUs (Intel Xeon).", "r²SCAN+rVV10 single point of a slab in our DFT code, 3 runs (80 to 185 atoms): 103 to 353 s each on 16 vCPUs (Intel Xeon)."]}